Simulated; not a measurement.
{"formula": "PdZr6Cl15", "space_group": "Im-3m", "property": "plasma frequency and Fermi velocity", "method": {"name": "r²SCAN+rVV10", "program": "The DFT code and BoltzTraP2 26.3.1", "known_error": "In our tests on 28 metals, its plasma frequencies missed the measured ones by 13% in the median and were mostly too high, most of all in the magnets Fe and FeSn, at 1.7 and 2.6 times the measured."}, "notes": ["BoltzTraP2 interpolated the bands from 29 irreducible k-points. The sums over the Fermi surface are at 300 K, without spin–orbit coupling. The plasma frequency is Drude's, unscreened. All electrons are taken to have one mean free path λ, which isn't calculated. Correlations that make electrons heavier are left out."], "structure": {"cell": {"a": 10.291}, "sites": [["Pd", "2a", 0, 0, 0], ["Zr", "12e", 0.2497, 0, 0], ["Cl", "6b", 0, 0.5, 0.5], ["Cl", "24h", 0, 0.2486, 0.2486]], "relaxed_in": "r²SCAN+rVV10", "starting_structure": "a guess, made by putting other elements into another crystal's structure, and relaxing or resizing it with learned potentials"}, "values": {"plasma_frequency_eV": 1.2, "rms_fermi_velocity_1e5_m_per_s": 1.68, "resistivity_times_mean_free_path_1e-16_ohm_m2": 59.8}, "ground_state": {"method": "r²SCAN+rVV10", "program": "dft", "energy_above_hull_meV_per_atom": 47, "magnetic_order": "none"}, "notes_on_the_results": {"notes": ["On their own k-mesh, these sums have 0.48 states per eV and atom at the Fermi level.", "The remaining notes are on the crystal's structure and ground state.", "The ground state's Fermi level lies about 0.2 eV above a gap of about 0.9 eV, with 1 electron between them for every 22 atoms."]}, "run_times": {"this_property": ["r²SCAN+rVV10 single point with band energies, 3 runs (22 atoms, 5×5×5 k-mesh): from 6 s (bands at 16 k-points) to 96 s (bands at 320 k-points) on 16 vCPUs, summing to 1.8 min.", "BoltzTraP2, band interpolation and Boltzmann transport, 2 runs (22 atoms, 6 bands): 3 s (16 irreducible k-points) and 3 s (29 irreducible k-points) on 4 vCPUs (AMD EPYC).", "Together these used 29 vCPU-minutes."]}}